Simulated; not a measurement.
{"film": "amorphous In–Ga–Zn oxide (In:Ga:Zn = 2:1:1)", "defect": "one added F", "series": "Added F atoms in amorphous In–Ga–Zn oxide (In:Ga:Zn = 2:1:1), from site to site", "method": "Plane-wave PAW DFT in our DFT code, at the one k-point (¼, ¼, ¼) and at the film's own fixed lattice. r²SCAN found the structures, with the middle of a smooth cutoff at 330 eV in the searches and then at 540 eV. HSE06, DD-PBE0 and HISS are single points at those structures, at 510 eV. DD-PBE0 has 1/ε∞ = 0.267 of exact exchange, by the film's calculated ε∞, and HISS is a double range-separated hybrid. An even number of electrons was relaxed without spin, and then tested for a lower magnetic state in r²SCAN, but not in the hybrids. \"HSE06, relaxed\" is no single point, but has each structure converged again in HSE06. At each charge DFT relaxed starting structures about the site. Where a first round of those gave a form of the wanted sort, with an even number of electrons, a learned potential proposed more. The lowest form of that sort was taken, which needn't be the lowest in the cell. Where hops were searched, it then settled, step by step, into any lower minimum that it reaches with its charge kept, either over less than 0.2 eV or, if that minimum is no hop away, by a way no higher than its lowest hop. The film wasn't annealed about it. Only the ion F⁻ was searched, between the film's atoms or in the place of an O that it pushes out. The first starts lay within about 3.5 Å of the chosen O, and were followed wherever they relaxed to. A hop moves the defect by over 1.5 Å, or changes which anions are bonded to each other. It keeps its charge all the way, and in r²SCAN has a barrier back of at least 0.15 eV. Ways on which the charge leaves for a band weren't aimed at, and don't count. A move of under 2.5 Å counts only if the ion both loses a metal and gains one. Changing places with an O was hardly searched. A hop may only cross the void that it's in, and leaving that can take several times as much, so the lowest doesn't show how mobile it is. A hop's barrier is r²SCAN's highest saddle over the start, with no zero-point energy or correction for images. Where it has several, those within 0.1 eV of that one were tested too, and some lower ones, as where its prefactor is large. Its rate adds the waiting time over any of them that lengthens the wait by a quarter or more in some method. An untested one may still be the slowest. A rate is along that one way, and counts no time in any minimum but the start. A hop's end may fall further. A single hop may be undone, so these aren't the activation energies of diffusion. Climbing-image nudged elastic bands (NEBs) ran towards the likeliest neighbouring minima. A saddle was sought at each hump, and any that converged was relaxed down both sides, until saddles, or NEBs with no hump, joined the two ends, or a few rounds had run. The lowest hops found are given, with each sort of end in turn. Rates are from harmonic transition-state theory with quantum modes and no thermal expansion, times Skodje and Truhlar's tunnelling factor for a parabolic barrier. A prefactor is one saddle's rate divided by exp(−barrier/kT), so it includes the zero-point energy, which the barrier leaves out. Every method's rate has r²SCAN's prefactor, in which any other mode within 15 cm⁻¹ of zero counts as 15. The modes are the whole cell's, at the lower cutoff. Structures and charges are r²SCAN's. A way that was still unjoined after a few rounds of NEBs was dropped, unless those put it under every joined hop, in which case more were run. In, Ga and Zn count as bonded to O, F or N within 2.65, 2.35 and 2.5 Å, and to Cl within 0.35 more. Two anions are bonded within 2.1 Å, or 2.3 with Cl. A metal's count of O leaves out an added O₂. Its bond to O is broken or made if it passes that length by 0.15 Å on both sides.", "film's_making": "The film is modelled by 8 cubic, periodic and stoichiometric cells of 171 atoms, with no surface and no hydrogen of their own. A learned potential cooled each from a melt, at 10 K/ps from 1,900 to 700 K, at no pressure. r²SCAN relaxed the cells to zero pressure, though a cube keeps a shear stress of about 1 GPa, and aged them: it put a vacancy (neutral, and +2) or a proton at each O, or a hydride beside each metal atom, relaxed, undid that and relaxed again, and kept any form that was over 0.04 eV lower with no O–O or metal–metal bond. A wider search can still find lower ones. A sputtered or ALD film isn't made so, and its structure may differ.", "known_errors": "At 14 sites of seven such defects in two compositions, r²SCAN's search was repeated with about twice the starts and paths. Two, of F and Cl in an O's place, found lower starts and hadn't ended. Of the others' 14 lowest barriers, eight stayed within 0.05 eV, and six fell, by 3 to 23%, so a lower hop is often missed. Converged again in cells four times as large, in r²SCAN at the lower cutoff, 13 barriers moved by 0.06 eV (root mean square; 4% of their mean), and one of them by about 20%. Another, which moves 26 atoms, didn't converge there. At the same structures, 94 r²SCAN barriers, none of them O₂'s, differed in VASP by 0.05 eV (root mean square; 4% of their mean), and the oxide ion's by 9%. Against the RPA at the same structures, 131 barriers of F, Cl, N₂ and the oxide ion differed by 8% in r²SCAN, 4% in HSE06, 5% in DD-PBE0 and 14% in HISS (root mean squares, over their mean of 1.3 eV). These defects' prefactors weren't tested, and nor was the harmonic approximation.", "lab_check": "We know of no measured barrier or rate that is surely this defect's, so these values are unchecked.", "cell": {"atoms": "In36 Ga18 Zn18 O99", "side_Å": 13.0, "film's_density_g/cm³": 6.1}, "site": "cell 6, site 99, an O that was chosen at random, apart from its cell's others", "charges": [{"charge": "−1", "start": {"it_is": "a fluoride ion", "its_anions": [{"atom": "F", "its_metals_(and_how_many_O_each_has)": "Zn at 2.02 Å (3 O), In at 2.13 Å (6 O)", "Bader_charge_e": -0.8}]}, "search": "21 relaxations at neighbouring places, 29 NEBs and 31 saddles, some of which may be the same", "hops": [{"hop": "F moves to another place", "its_move_Å": 3.28, "its_metals": {"kept": "none", "lost": "InZn", "gained": "InGa"}, "saddles_on_the_way": 2, "film's_change": {"furthest_move": "F by 3.28 Å", "move_over_0.5_Å": "1 F, 1 Ga, 6 O, 1 In and 1 Zn", "bonds_broken": "1 In–O and 3 Ga–O", "bonds_made": "3 In–O, 1 Ga–O and 1 Zn–O"}, "saddle": {"its_unstable_mode_moves_most": "Ga", "its_anions": [{"atom": "F", "its_metals_(and_how_many_O_each_has)": "In at 2.15 Å (5 O), In at 2.31 Å (5 O)", "Bader_charge_e": -0.8}], "moving_O's_metals": "Ga at 1.84 Å (4 O), Zn at 1.87 Å (3 O), Zn at 2.11 Å (5 O)", "atoms_within_3.5_Å_of_the_moving_O_xyz": "O 0.00 0.00 0.00; Ga 1.37 1.17 0.41; Zn 0.44 -1.67 0.70; Zn -1.48 1.50 -0.07; O 0.31 2.70 0.13; O -1.00 1.60 -2.19; O -0.22 -1.44 2.55; O 2.08 0.71 2.05; Ga -0.54 0.02 -3.00; O -2.87 -0.74 0.81; O 2.81 1.26 -0.71; In -1.93 -0.17 2.52; O -2.08 1.84 1.82; O 1.18 -0.40 -3.16", "imaginary_wavenumber_cm⁻¹": 81}, "end": {"it_is": "a fluoride ion", "its_anions": [{"atom": "F", "its_metals_(and_how_many_O_each_has)": "Ga at 2.07 Å (4 O), In at 2.25 Å (6 O)", "Bader_charge_e": -0.81}]}, "end_over_the_start_eV": {"r²SCAN": 0.56, "HSE06": 0.61, "DD-PBE0": 0.63, "HISS": 0.75, "HSE06, relaxed": 0.6}, "barrier_eV": {"r²SCAN": 1.0, "HSE06": 1.04, "DD-PBE0": 1.05, "HISS": 1.17, "HSE06, relaxed": 1.04}, "barrier's_range_across_methods": {"eV": 0.18, "percent_of_their_mean": 17}, "zero-point_change_eV": -0.05, "rates": {"100 °C": {"prefactor_THz": 20.0, "log10_of_the_rate_per_second": {"r²SCAN": -0.2, "HSE06": -0.7, "DD-PBE0": -0.9, "HISS": -2.5, "HSE06, relaxed": -0.7}, "range_in_decades": 2.4}, "250 °C": {"prefactor_THz": 17.0, "log10_of_the_rate_per_second": {"r²SCAN": 3.6, "HSE06": 3.2, "DD-PBE0": 3.1, "HISS": 1.9, "HSE06, relaxed": 3.2}, "range_in_decades": 1.7}, "400 °C": {"prefactor_THz": 16.0, "log10_of_the_rate_per_second": {"r²SCAN": 5.7, "HSE06": 5.4, "DD-PBE0": 5.3, "HISS": 4.4, "HSE06, relaxed": 5.4}, "range_in_decades": 1.3}}}, {"hop": "F moves to another place", "its_move_Å": 3.74, "its_metals": {"kept": "none", "lost": "InZn", "gained": "InGa2"}, "saddles_on_the_way": 1, "film's_change": {"furthest_move": "F by 3.74 Å", "move_over_0.5_Å": "1 F and 1 O", "bonds_made": "1 In–O and 1 Zn–O"}, "saddle": {"its_unstable_mode_moves_most": "F", "its_anions": [{"atom": "F", "its_metals_(and_how_many_O_each_has)": "Ga at 1.87 Å (4 O), Zn at 2.12 Å (4 O)", "Bader_charge_e": -0.8}], "atoms_within_3.5_Å_of_the_moving_F_xyz": "F 0.00 0.00 0.00; Ga 1.83 -0.20 0.30; Zn -0.52 1.00 1.80; O -1.89 1.39 0.35; O 1.29 -1.09 -1.68; O 1.40 0.13 2.08; Zn -2.45 -0.56 0.02; O -2.00 -0.33 -1.88; Zn -0.49 -1.55 -2.27; In -1.33 1.69 -1.79; O -1.80 -1.92 1.24; O 2.62 1.32 -0.39; O -0.07 3.17 -1.03; O 0.87 1.25 -3.10; Ga 1.74 2.86 -0.86; O 3.09 -1.60 0.34", "imaginary_wavenumber_cm⁻¹": 96}, "end": {"it_is": "a fluoride ion", "its_anions": [{"atom": "F", "its_metals_(and_how_many_O_each_has)": "Ga at 2.03 Å (4 O), Ga at 2.07 Å (4 O), In at 2.26 Å (5 O)", "Bader_charge_e": -0.81}]}, "end_over_the_start_eV": {"r²SCAN": 0.48, "HSE06": 0.55, "DD-PBE0": 0.56, "HISS": 0.71, "HSE06, relaxed": 0.55}, "barrier_eV": {"r²SCAN": 1.08, "HSE06": 1.13, "DD-PBE0": 1.15, "HISS": 1.33, "HSE06, relaxed": 1.13}, "barrier's_range_across_methods": {"eV": 0.25, "percent_of_their_mean": 22}, "zero-point_change_eV": -0.05, "rates": {"100 °C": {"prefactor_THz": 39.0, "log10_of_the_rate_per_second": {"r²SCAN": -1.0, "HSE06": -1.7, "DD-PBE0": -2.0, "HISS": -4.4, "HSE06, relaxed": -1.7}, "range_in_decades": 3.4}, "250 °C": {"prefactor_THz": 32.0, "log10_of_the_rate_per_second": {"r²SCAN": 3.1, "HSE06": 2.6, "DD-PBE0": 2.4, "HISS": 0.7, "HSE06, relaxed": 2.6}, "range_in_decades": 2.4}, "400 °C": {"prefactor_THz": 30.0, "log10_of_the_rate_per_second": {"r²SCAN": 5.4, "HSE06": 5.0, "DD-PBE0": 4.8, "HISS": 3.5, "HSE06, relaxed": 5.0}, "range_in_decades": 1.9}}}], "barriers_of_the_other_hops_that_were_found,_in_r²SCAN_at_the_lower_cutoff_eV": [1.14, 1.35, 1.52, 2.06, 2.06], "notes": ["r²SCAN's search also met a minimum 0.14 eV under the start, with the defect 4.3 Å away and 3 of the atoms moved by over 0.5 Å."]}], "note_on_the_runs": "A run of rough relaxations has up to four, with the time of all and the steps of the longest.", "run_times": ["rough r²SCAN relaxations of a search, in our DFT code, 6 runs (172 atoms): 172 to 1,211 s each on 4 vCPUs (AMD EPYC, Intel Xeon).", "rough r²SCAN bands, with their saddles and descents, in our DFT code, 29 runs (172 atoms): 180 to 8,932 s each on 4 vCPUs (AMD EPYC, Intel Xeon).", "r²SCAN saddle search and single point, in our DFT code, 2 runs (172 atoms): 779 to 849 s each on 8 vCPUs (Intel Xeon).", "single points in HSE06, DD-PBE0, HISS, with the search for lower states, in our DFT code, 2 runs (172 atoms): 796 to 809 s each on 16 vCPUs (AMD EPYC).", "HSE06 saddle search and single point, in our DFT code (172 atoms): 32 s on one H100.", "r²SCAN relaxation and single point, in our DFT code, 2 runs (172 atoms): 281 to 483 s each on 8 vCPUs (Intel Xeon).", "single points in HSE06, DD-PBE0, HISS, with the search for lower states, in our DFT code, 2 runs (172 atoms): 44 to 45 s each on one H100.", "HSE06 relaxation and single point, in our DFT code, 2 runs (172 atoms): 488 to 664 s each on 16 vCPUs (AMD EPYC).", "the whole cell's rough r²SCAN force constants, by finite differences, in our DFT code, 3 runs (172 atoms): 14,646 to 26,308 s each on 4 vCPUs (AMD EPYC, Intel Xeon).", "HSE06 saddle search and single point, in our DFT code (172 atoms): 1,554 s on 16 vCPUs (Intel Xeon)."]}